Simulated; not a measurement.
{"material": "Pm-3m SrTiO₃(100) on Fm-3m LaN(100)", "family": "junctions of semiconductors and insulators", "design": {"substrate": "LaN", "film": "SrTiO3", "fit": 1}, "method": "One abrupt interface between two stoichiometric slabs in vacuum, at 0 K, with the film strained to the substrate. Indices are on the axes of each space group's standard setting. Each crystal was relaxed beforehand in r²SCAN+rVV10 in VASP. The learned potential PET-MAD ranked its faces and endings, and with D3 chose the arrangement, and but for magnetic metals and some other magnets set the film's thinning and inner displacements and each slab's far face, which DFT holds as they are. r²SCAN+rVV10 in our DFT code (PAW, 480 eV, dipole correction) relaxed up to 6 Å on each side of the interface, and the same atoms of each slab alone, for up to three pairs of endings. The values are those of the pair with the highest work of separation less the cost of its two cuts, which is the potential's less what the bare slabs gain in DFT. Band edges are those of the unstrained bulk crystals in HSE06, plus any spin–orbit shift from r²SCAN in VASP, lined up by the atoms' potentials in each slab's middle, and followed to the interface along any field there.", "check_against_measurements": {"summary": "The valence offsets were compared with published measurements on 103 pairs, whatever face was measured, and the conduction offsets on 40, many of them derived from measured gaps. They were 0.91 and 0.93 eV off (root mean square). Half of the valence offsets were within 0.38 eV, but 19 missed by over 1 eV, and the worst by 3.9 eV. Sorted afterwards, those with a face that is said to be made neutral by a partly filled plane, or with a warning of a field, did no better than predicting no change, and those with a gap of over 6 eV were about 1.2 eV off. The work and the dipole are unchecked. About a fifth of the library was added after this comparison: most of its magnets, ordered alloys and semimetals, every crystal of over 24 atoms, and those with Pr, Nd or a noble gas.", "properties": {"valence offset": {"bar": "missed, with a mean error in a change of 0.92 eV, against a bar of 0.35 and 1.76 for predicting no change", "least_change_taken_as_resolved": "0.95 eV"}, "conduction offset": {"bar": "missed, with a mean error in a change of 0.70 eV, against a bar of 0.35 and 1.42 for predicting no change", "least_change_taken_as_resolved": "0.95 eV"}}}, "known_limit": "Our DFT code often warns that a k-mesh, which is shifted off Γ, lacks the crystal's symmetry. For 107 bulk crystals with that warning, the HSE06 gaps were within 0.1 eV of VASP's. Its effect on the slabs is untested.", "warnings": ["Nothing tests how far the two crystals would react in time, or whether this interface could be grown. Other faces, endings or oxygen contents can give very different values."], "caution": "Some of these results are doubtful; see the notes after them.", "substrate": {"formula": "LaN", "space_group": "Fm-3m", "lattice_lengths_A": [5.29, 5.29, 5.29], "face": "(100)", "cells_in_the_ending": 1, "outer_planes_before_relaxing": "LaN, LaN at 2.6 Å", "on_the_relaxed_bare_face": "each element's outermost atom lies at a depth of 0.0 Å for La and 0.2 Å for N", "hse06_gap_eV": 0.64, "r2scan_rvv10_gap_without_spin_orbit_coupling_eV": 0.13, "spin_orbit_coupling_included": true, "bare_ionisation_energy_eV": 3.49, "bare_electron_affinity_eV": 2.85}, "film": {"formula": "SrTiO3", "space_group": "Pm-3m", "lattice_lengths_A": [3.902, 3.902, 3.902], "face": "(100)", "cells_in_the_ending": 1, "outer_planes_before_relaxing": "TiO₂, SrO at 2.0 Å", "on_the_relaxed_bare_face": "each element's outermost atom lies at a depth of 0.0 Å for O, 0.1 Å for Ti and 1.9 Å for Sr", "note": "The lattice lengths are the unstrained crystal's, and the bare levels the strained film's.", "hse06_gap_eV": 3.34, "r2scan_rvv10_gap_without_spin_orbit_coupling_eV": 2.27, "spin_orbit_coupling_included": true, "bare_ionisation_energy_eV": 7.09, "bare_electron_affinity_eV": 3.75}, "fit": "1 cell of SrTiO₃(100) on 1 of LaN(100), with [001] along [011], in 14.0 Å² and 43 atoms; the film is strained by −4.1% and −4.1% in the plane and +3.0% along its normal", "values": {"valence_offset_eV": -1.35, "conduction_offset_eV": 1.35, "work_of_separation_J_per_m2": 3.33, "shortest_distance_across_A": 2.04, "interface_dipole_eV": 2.25, "alignment": "straddling (type I), with the lower conduction edge in LaN and the higher valence edge in LaN"}, "standard_errors": {}, "definitions": {"valence_offset_eV": "The film's valence edge less the substrate's.", "conduction_offset_eV": "The film's conduction edge less the substrate's.", "work_of_separation_J_per_m2": "The energy to part the interface into two relaxed slabs, with the film still strained.", "shortest_distance_across_A": "The shortest distance between an atom of the substrate and one of the film.", "interface_dipole_eV": "How far joining raises the film's levels against the substrate's, from where a common vacuum level puts them."}, "search": ["the learned potential PET-MAD, with D3's dispersion, relaxed 32 placings of 2 pairs of endings, and has a work of separation of 3.44 J/m² for this one", "LaN ends, before relaxing and in one cell of its face, in LaN, LaN at 2.6 Å", "SrTiO₃ ends, before relaxing and in one cell of its face, in TiO₂, SrO at 2.0 Å"], "other_endings": [], "bonding": "shortest distance across 2.04 Å (Ti–N, the film's atom first); contacts within 1.17 times their covalent radii and 0.7 Å of both atoms' shortest: Ti–N 7.1 per nm² at 2.04 Å, O–La 28.6 per nm² at 2.68 Å", "structure": {"cell_A": [[3.741, 0.0, 0.0], [0.0, 3.741, 0.0], [0.0, 0.0, 56.0]], "symbols": "La N La N La N La N La N La N La N La N La N Sr O Ti O O Sr O Ti O O Sr O Ti O O Sr O Ti O O Sr O Ti O O", "substrate_atoms": 18, "positions_from_the_learned_potential_A": [[0.0, 0.0, 7.56], [1.86, 1.86, 7.65], [1.87, 1.87, 10.08], [3.74, 0.0, 10.0], [0.0, 0.0, 12.68], [1.87, 1.87, 12.68], [1.87, 1.87, 15.32], [0.0, 0.0, 15.32], [0.0, 0.0, 17.97], [1.87, 1.87, 17.97], [1.87, 1.87, 20.61], [0.0, -0.0, 20.61], [0.0, 0.0, 23.26], [1.87, 1.87, 23.26], [1.87, 1.87, 25.83], [3.74, 0.0, 25.88], [0.0, 3.74, 28.46], [1.87, 1.87, 28.3], [0.0, 0.0, 48.29], [1.87, 1.87, 48.44], [1.87, 1.87, 46.48], [1.87, 3.74, 46.44], [0.0, 1.87, 46.44], [0.0, 0.0, 44.4], [1.87, 1.87, 44.43], [1.87, 1.87, 42.44], [1.87, 0.0, 42.44], [0.0, 1.87, 42.44], [0.0, 0.0, 40.43], [1.87, 1.87, 40.43], [1.87, 1.87, 38.42], [1.87, 0.0, 38.42], [0.0, 1.87, 38.42], [0.0, 0.0, 36.41], [1.87, 1.87, 36.41], [1.87, 1.87, 34.4], [1.88, 0.0, 34.41], [0.0, 1.87, 34.41], [0.0, 3.74, 32.45], [1.87, 1.87, 32.41], [1.87, 1.87, 30.33], [1.87, 3.74, 30.39], [0.0, 1.87, 30.39]], "relaxed_positions_A": [[0.0, 0.0, 7.56], [1.86, 1.86, 7.65], [1.87, 1.87, 10.08], [3.74, 0.0, 10.0], [0.0, 0.0, 12.68], [1.87, 1.87, 12.68], [1.87, 1.87, 15.32], [0.0, 0.0, 15.32], [0.0, 0.0, 17.97], [1.87, 1.87, 17.97], [1.87, 1.87, 20.61], [0.0, 0.0, 20.61], [0.0, 0.0, 23.26], [1.87, 1.87, 23.26], [1.87, 1.87, 25.9], [3.74, 0.0, 25.94], [0.0, 3.74, 28.57], [1.87, 1.87, 28.4], [0.0, 0.0, 48.41], [1.87, 1.87, 48.56], [1.87, 1.87, 46.59], [1.87, 3.74, 46.56], [0.0, 1.87, 46.56], [0.0, -0.0, 44.52], [1.87, 1.87, 44.54], [1.87, 1.87, 42.55], [1.87, -0.0, 42.55], [0.0, 1.87, 42.55], [0.0, -0.0, 40.54], [1.87, 1.87, 40.54], [1.87, 1.87, 38.53], [1.87, -0.0, 38.53], [0.0, 1.87, 38.53], [0.0, -0.0, 36.52], [1.87, 1.87, 36.52], [1.87, 1.87, 34.51], [1.87, -0.0, 34.52], [0.0, 1.87, 34.52], [0.0, 3.74, 32.56], [1.87, 1.87, 32.52], [1.87, 1.87, 30.44], [1.87, 3.74, 30.49], [0.0, 1.87, 30.49]], "largest_force_eV_per_A": 0.042}, "notes_on_the_results": {"warnings": ["The slab of SrTiO₃ carries a field, by which its levels are put 0.19 eV higher at the interface than in its middle. The values are less sure for that.", "In the slab of SrTiO₃, the elements' potentials have shifted from the bulk's by amounts that differ by 0.50 eV, and their mean places its edges."]}, "run_times": ["structure search with the learned potential PET-MAD and D3 (43 atoms): 86 s on 16 vCPUs (AMD EPYC).", "r²SCAN+rVV10 potentials and edges of a bulk crystal in our DFT code, 2 runs (2 to 5 atoms): 3 to 4 s each on 16 vCPUs (AMD EPYC).", "HSE06 band edges of a bulk crystal in our DFT code, 2 runs (2 to 5 atoms): 4 to 5 s each on 16 vCPUs (AMD EPYC, Intel Xeon).", "r²SCAN+rVV10 relaxation of a slab in our DFT code, 3 runs (18 to 43 atoms): 21 to 81 s each on 16 vCPUs (AMD EPYC).", "r²SCAN+rVV10 single point of a slab in our DFT code, 3 runs (18 to 43 atoms): 10 to 33 s each on 16 vCPUs (AMD EPYC, Intel Xeon)."]}